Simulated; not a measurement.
{"formula": "Ba4Pd5As5", "space_group": "Cmcm", "property": "plasma frequency and Fermi velocity", "method": {"name": "r²SCAN", "program": "The DFT code and BoltzTraP2 26.3.1", "known_error": "In our tests on 28 metals, its plasma frequencies missed the measured ones by 13% in the median and were mostly too high, most of all in the magnets Fe and FeSn, at 1.7 and 2.6 times the measured."}, "notes": ["BoltzTraP2 interpolated the bands from 1206 irreducible k-points. The sums over the Fermi surface are at 300 K, without spin–orbit coupling. The plasma frequency is Drude's, unscreened. All electrons are taken to have one mean free path λ, which isn't calculated. Correlations that make electrons heavier are left out."], "values": {"plasma_frequency_eV": 2.91, "rms_fermi_velocity_1e5_m_per_s": 4.63, "resistivity_times_mean_free_path_1e-16_ohm_m2": 29.8, "lowest_plasma_frequency_eV": 2.07, "highest_plasma_frequency_eV": 4.02, "resistivity_times_mean_free_path_along_best_axis_1e-16_ohm_m2": 16.9, "resistivity_times_mean_free_path_along_worst_axis_1e-16_ohm_m2": 59.8}, "structure": {"cell": {"a": 4.413, "b": 33.234, "c": 9.22}, "sites": [["Ba", "8f", 0, 0.1932, 0.0021], ["Ba", "8f", 0, 0.4219, 0.5009], ["Pd", "4a", 0, 0, 0], ["Pd", "4c", 0, 0.1181, 0.25], ["Pd", "4c", 0, 0.5001, 0.25], ["Pd", "4c", 0, 0.7316, 0.25], ["Pd", "4c", 0, 0.8818, 0.25], ["As", "4c", 0, 0.0414, 0.25], ["As", "4c", 0, 0.2691, 0.25], ["As", "4c", 0, 0.3464, 0.25], ["As", "4c", 0, 0.6547, 0.25], ["As", "4c", 0, 0.9582, 0.25]], "relaxed_in": "r²SCAN", "starting_structure": "a guess, made by putting other elements into another crystal's structure, and relaxing or resizing it with learned potentials"}, "ground_state": {"method": "r²SCAN", "program": "dft", "energy_above_hull_meV_per_atom": 0, "magnetic_order": "none"}, "notes_on_the_results": {"notes": ["The plasma frequency is 4.02 eV along a, 2.20 along c and 2.07 along b, with a root mean square of 2.91. On their own k-mesh, these sums have 0.36 states per eV and atom at the Fermi level.", "The resistivity times λ is 16.9 × 10⁻¹⁶ Ω m² along a, 40.7 along c and 59.8 along b, with a harmonic mean of 29.8."]}, "run_times": {"this_property": ["r²SCAN single point with band energies, 11 runs (28 atoms, 80 k-points): from 18 s (bands at 40 k-points) to 3.9 min (bands at 320 k-points) on 16 vCPUs, summing to 25 min.", "BoltzTraP2, band interpolation and Boltzmann transport, 5 runs (28 atoms, 10 bands): from 3 s (40 irreducible k-points) to 12 s (1,206 irreducible k-points) on 4 vCPUs (AMD EPYC), summing to 30 s.", "Together these used 6.8 vCPU-hours."]}}